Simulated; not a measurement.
{"formula": "Zr3TcHg2", "space_group": "P4/mmm", "property": "plasma frequency and Fermi velocity", "method": {"name": "r²SCAN", "program": "The DFT code and BoltzTraP2 26.3.1", "known_error": "In our tests on 28 metals, its plasma frequencies missed the measured ones by 13% in the median and were mostly too high, most of all in the magnets Fe and FeSn, at 1.7 and 2.6 times the measured."}, "notes": ["BoltzTraP2 interpolated the bands from 162 irreducible k-points. The sums over the Fermi surface are at 300 K, without spin–orbit coupling, averaged over magnetic domains. The plasma frequency is Drude's, unscreened. All electrons are taken to have one mean free path λ, which isn't calculated. Correlations that make electrons heavier are left out.", "These are the figures of the magnetic order that is given, and can change much with that order."], "caution": "The crystal's structure or ground state is in some doubt; see the notes after the results.", "structure": {"cell": {"a": 3.354, "c": 10.828}, "sites": [["Zr", "1a", 0, 0, 0], ["Zr", "2g", 0, 0, 0.3567], ["Tc", "1d", 0.5, 0.5, 0.5], ["Hg", "2h", 0.5, 0.5, 0.178]], "relaxed_in": "r²SCAN", "starting_structure": "a guess, made by putting other elements into another crystal's structure, and relaxing or resizing it with learned potentials"}, "values": {"plasma_frequency_eV": 3.24, "rms_fermi_velocity_1e5_m_per_s": 3.44, "resistivity_times_mean_free_path_1e-16_ohm_m2": 17.4, "lowest_plasma_frequency_eV": 3.09, "highest_plasma_frequency_eV": 3.31, "resistivity_times_mean_free_path_along_best_axis_1e-16_ohm_m2": 17.1, "resistivity_times_mean_free_path_along_worst_axis_1e-16_ohm_m2": 18.1}, "ground_state": {"method": "r²SCAN", "program": "dft", "energy_above_hull_meV_per_atom": 0, "magnetic_order": "antiferromagnetic", "kind_of_order_is_decided_in_this_method": false}, "notes_on_the_results": {"notes": ["The plasma frequency is 3.31 eV in the ab plane and 3.09 along c, with a root mean square of 3.24. On their own k-mesh, these sums have 0.69 states per eV and atom at the Fermi level.", "The resistivity times λ is 17.1 × 10⁻¹⁶ Ω m² in the ab plane and 18.1 along c, with a harmonic mean of 17.4.", "The remaining notes are on the crystal's structure and ground state.", "The magnetic order is undecided, since the lowest states are too close to rank with confidence. DFT often gives a metal weak moments that the real one lacks, so this one's may not be real.", "The moments vanish in a run with spin–orbit coupling, so the magnetic order that is given may exist only without it."]}, "run_times": {"this_property": ["r²SCAN single point with band energies, 3 runs (12 atoms, 384 k-points, spin-polarised): from 33 s (bands at 66 k-points) to 2.0 min (bands at 320 k-points) on 16 vCPUs (Intel Xeon), summing to 4.1 min.", "BoltzTraP2, band interpolation and Boltzmann transport, 2 runs (12 atoms, 16 bands): 4 s (66 irreducible k-points) and 4 s (162 irreducible k-points) on 4 vCPUs (AMD EPYC).", "Together these used 66 vCPU-minutes."]}}